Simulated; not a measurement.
{"formula": "Ba2Mg3Ge4", "space_group": "C2/m", "property": "Bader charges", "method": {"name": "r²SCAN, with Bader's analysis of the density", "program": "our DFT code", "known_error": "In our tests on over 100 crystals, our DFT code's and VASP's mean charges of an element differed by 0.01 e in the median, and by about 0.3 e at most, in perchlorates, where our DFT code's match a calculation with all the electrons."}, "notes": ["Sites are numbered by element in the order of the structure's list, and are given only where an element's atoms differ by 0.05 e or more.", "A Bader charge is not an oxidation state: in a salt it's usually smaller, and in an alloy it also counts how the atoms share the space.", "Our own script averages the atoms' charges, and gives any maximum of the density on a bond between two like atoms of a non-metal or metalloid to those atoms.", "Electrons between the atoms, as in an electride, count as an atom's unless the density has a maximum there."], "values": {"mean_charges_e": {"Ba": 1.2, "Mg": 1.48, "Ge": -1.71}, "charges_of_unlike_sites_e": {"Ge1": -2.11, "Ge2": -2.13, "Ge3": -1.21, "Ge4": -1.39}, "mean_basin_volumes_Å3": {"Ba": 28.3, "Mg": 8.0, "Ge": 36.9}}, "structure": {"cell": {"a": 12.428, "b": 4.639, "c": 15.87, "beta": 94.16}, "sites": [["Ba", "4i", 0.0582, 0, 0.3678], ["Ba", "4i", 0.1555, 0, 0.0925], ["Mg", "4i", 0.1066, 0, 0.8438], ["Mg", "4i", 0.2204, 0, 0.5687], ["Mg", "4i", 0.3344, 0, 0.2974], ["Ge", "4i", 0.278, 0, 0.7444], ["Ge", "4i", 0.3957, 0, 0.4699], ["Ge", "4i", 0.4313, 0, 0.0555], ["Ge", "4i", 0.4825, 0, 0.7914]], "relaxed_in": "r²SCAN", "starting_structure": "a guess, made by putting other elements into another crystal's structure, and relaxing or resizing it with learned potentials"}, "ground_state": {"method": "r²SCAN", "program": "our DFT code", "energy_above_hull_meV_per_atom": 7, "magnetic_order": "none"}, "run_times": {"this_property": ["Our DFT code, r²SCAN single point with Bader charges (18 atoms, 240 k-points): 26 s on 16 vCPUs (AMD EPYC)."]}}